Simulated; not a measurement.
{"formula": "Sc5Ge3C", "space_group": "P6_3/mcm", "property": "magnetic ground state among collinear orders", "method": {"name": "r²SCAN", "program": "dft", "known_error": "On metals with no moment on V to Ni or in an f shell in our tests, it told rightly whether a magnet has a net moment or is an antiferromagnet in 4 of 7, gave moments to 7 of 18 that have no magnetic order, and made weak magnets' moments several times too large. Its competing phases and elements may have used any of our builds. Put on one zero, their energies agreed within 0.13 meV per atom in nine of ten, but about one magnetic run in fifty ended in another state."}, "notes": ["The moments are spins alone, and a site's is that within a sphere whose radius is about 0.4 of its atom's shortest bond.", "A label such as Sc1 counts that element's sites, in the structure's order.", "The polarisation is averaged over about 0.1 eV."], "caution": "Some of these results are doubtful; see the notes after them.", "values": {"magnetic_order": "ferromagnetic", "kind_of_order_is_decided_in_this_method": false, "net_moment_μB_per_formula_unit": 0.26, "magnetisation_T": 0.018, "site_moments_μB": {"Sc1": 0.07}, "spin_polarisation_at_fermi_level_percent": 4, "list_of_orders": [{"order": "parallel spins", "energy_meV_per_magnetic_atom": 0}, {"order": "no moments", "energy_meV_per_magnetic_atom": 0.9}]}, "structure": {"cell": {"a": 7.959, "c": 5.944}, "sites": [["Sc", "4d", "1/3", "2/3", 0], ["Sc", "6g", 0.2183, 0, 0.25], ["Ge", "6g", 0.5904, 0, 0.25], ["C", "2b", 0, 0, 0]], "relaxed_in": "r²SCAN", "starting_structure": "a guess, made by putting other elements into another crystal's structure, and relaxing or resizing it with learned potentials"}, "ground_state": {"method": "r²SCAN", "program": "dft", "energy_above_hull_meV_per_atom": 4}, "notes_on_the_results": {"notes": ["By their coarse meshes of k-points, the list's energies can be several meV off.", "The magnetic order is undecided, since the lowest states are too close to rank with confidence. The values are for one of them. DFT often gives a metal weak moments that the real one lacks, so this one's may not be real.", "This is the lowest state found from seven collinear starts. The list's distances and energies, per magnetic atom, are from rougher runs with fewer k-points, on the structure relaxed from parallel spins. With the two compared states relaxed and with the full k-points, the best other state lies 0.8 meV per magnetic atom higher. The atoms that count as magnetic here are 2/5 of the Sc."]}}